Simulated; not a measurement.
{"property": "local vibrational modes of a defect", "host": "wurtzite GaN", "formula": "GaN", "defect": "Mn on a site of Ga paired with S on a site of N", "symbol": "Mn_Ga–S_N", "charge": "0", "space_group_of_the_host": "P6_3mc", "series": ["Local modes of S on a site of N paired with another defect, in wurtzite GaN", "Local modes of Mn_Ga–S_N in wurtzite GaN, by charge", "Local modes of Mn_Ga–S_N(0) across hosts"], "method": "Every value is calculated by DFT, and not measured, in the plane-wave PAW program VASP 6.6.1, and is in the meta-GGA r²SCAN unless it's under another method's name. The cell has 72 sites, on the lattice of r²SCAN in our DFT code, with one mean-value k-point, a cutoff of 500 eV and the PAW files Ga_d_GW, Mn_pv, N_GW_new and S_GW. Each run began with a rough one in PBEsol. The form and spin that it starts from were the lowest at this charge in HSE06, in a search of many sites, shapes and spins in our DFT code, on an earlier build, in which this charge is stable for some Fermi levels. That leaves out states whose carrier spreads into the host's bands. Such a search misses a lower form in about 4% of cases. r²SCAN relaxed that start, and moved the light atom (S#1) by ±0.02 Å along three axes. The other force constants began as the perfect supercell's in r²SCAN, with guessed springs for new bonds. Those that a local mode needs were then calculated, by further moves along it, until at least 95% of it lay along calculated moves. That analysis is by our own code. To compare methods, the screened hybrid HSE06 and the GGAs PBEsol and RPBE were each set to relax the defect in that cell, and to move it there along the highest of those modes, up to three (only the highest of a degenerate set), allowing for a small change in their shape. All keep that one lattice. Each method's own would change its values. There is no dispersion term, spin–orbit coupling, temperature or zero-point expansion of the lattice.", "lab_check": "For modes of heavier atoms, r²SCAN passed a check against 45 measured lines in semiconductors, with none in an oxide. It found no mode for one. Its harmonic values of the rest were 2.0% off on average and 9% at worst, and its changes between defects in one host were 8% off, with the right sign in 269 of the 270 that were over 3%. HSE06 was about 2% off, and PBEsol and RPBE 3 to 4% too low. Over both H and heavier atoms, 45 isotope shifts were 4.6% off. Most of the measured lines were read in abstracts, reviews and tables, and no mode in a gap of the host's bands was among them.", "known_error": "In 95 defects in oxides, nitrides and other crystals with wide gaps, a cell of about twice this size changed local modes by 0.5% on average and 2.6% at most, but for one that relaxed otherwise. A 2×2×2 k-mesh changed those of about 120 defects by 0.2% on average and 3% at most. Harder PAW files at 950 eV changed 115 defects' modes by 0.5% on average and 7% at most. Moving every atom changed three defects' by at most 0.2%. A mode near a band's edge can count as local in one cell and not in another, and one can be missed if it's weakly localised, above all in a gap, or if it lies mostly on a displaced neighbour. Under 1,000 cm⁻¹ HSE06's values, which come from its forces, are now and then rough. ", "definitions": "A local mode here lies outside the perfect crystal's phonon bands (over 1% above their top, or in a gap and 2.5% clear of them), and has at least 30% of its kinetic energy on the light atoms and their neighbours. The defect's other atoms may have modes of their own, which are given apart, and only where they were calculated and lie over 2% above the bands. The point group is that of the atoms within about 3 Å of the defect, to 0.05 Å. Modes that it makes degenerate are given as one, at their mean, since the cell's shape and its k-points can split them, and can lower the point group too. Wavenumbers are harmonic unless they're called anharmonic, and are for each element's commonest isotope. Whether a mode shows in infrared absorption or Raman scattering isn't calculated. A light atom's force constants and own wavenumbers are with every other atom held, along its three principal axes, and aren't lines of a spectrum. Its quartiles are those of the wavenumbers among which its kinetic energy along that axis is shared once all atoms move. Inside the host's bands these are rough, since they rest mostly on the perfect crystal's force constants, and are no sharp lines. A small v is a vacancy.", "structure_in_r²SCAN": {"shape": "One Mn lies 0.39 Å from a 4-fold site of Ga, with 3 N at 2.01 to 2.02 Å and 1 S at 2.31 Å. One S lies on a 4-fold site of N, with 3 Ga at 2.23 to 2.24 Å and 1 Mn at 2.31 Å. Those two atoms are 2.31 Å apart.", "point_group": "Cs", "atoms_Å": {"S#1": "0.000 0.000 0.000", "Ga#2": "1.836 1.020 0.740", "Ga#3": "0.020 -2.103 0.739", "Ga#4": "0.018 -0.011 -2.244", "Mn#5": "-1.883 1.081 0.782"}, "largest_force_left_eV/Å": 0.005}, "electrons_in_r²SCAN": {"net_spin_μB": 5, "moments_in_the_atoms'_spheres_μB": {"Mn#5": 4.21}, "least_gap_within_one_spin_at_the_k_point_eV": 2.33, "energies_of_other_net_spins_above_it_unrelaxed_eV": {"3 μB": 1.62, "7 μB": 3.63}}, "top_of_the_host's_phonon_bands_in_r²SCAN": "742 cm⁻¹, from the force constants of a perfect cell of 156 sites. Those lack the long-range field of the longest longitudinal optical waves, which may lie higher, or in a gap. Without that field a gap among the optical bands can also close, and a mode in it then isn't listed.", "local_modes": [{"r²SCAN_wavenumber_cm⁻¹": 413, "degeneracy": 1, "lies": "in the gap between the host's phonon bands, from 342 to 538 cm⁻¹", "shares_of_its_kinetic_energy": {"S#1": 0.75, "Ga#2": 0.15, "Ga#3": 0.06}, "moves_for_a_longest_of_1": {"S#1": "-0.61 -0.74 -0.27", "Ga#2": "0.25 0.14 0.10", "Ga#3": "0.01 0.19 -0.04", "Ga#4": "0.01 0.03 0.07"}, "changes_of_bonds_with_those_moves": {"S#1–Ga#2": 1.24, "S#1–Ga#3": -0.8, "S#1–Ga#4": -0.34}, "direction_of_S#1's_move": "75° from the c axis", "isotopes_in_r²SCAN": [{"change": "³⁴S in place of ³²S at S#1", "wavenumber_cm⁻¹": 404, "shift_cm⁻¹": -9.2}], "by_method_cm⁻¹": {"r²SCAN": 413, "HSE06": 412, "PBEsol": 397, "RPBE": 405}, "methods'_range_as_%_of_their_mean": 3.9}, {"r²SCAN_wavenumber_cm⁻¹": 411, "degeneracy": 1, "lies": "in the gap between the host's phonon bands, from 342 to 538 cm⁻¹", "shares_of_its_kinetic_energy": {"S#1": 0.76, "Ga#3": 0.1, "Ga#4": 0.1}, "moves_for_a_longest_of_1": {"S#1": "0.19 -0.47 0.86", "Ga#2": "-0.07 -0.01 -0.06", "Ga#3": "-0.02 0.22 -0.10", "Ga#4": "0.01 0.01 -0.24"}, "changes_of_bonds_with_those_moves": {"S#1–Ga#2": -0.32, "S#1–Ga#3": -0.97, "S#1–Ga#4": 1.1, "S#1–Mn#5": 0.1}, "direction_of_S#1's_move": "30° from the c axis", "isotopes_in_r²SCAN": [{"change": "³⁴S in place of ³²S at S#1", "wavenumber_cm⁻¹": 402, "shift_cm⁻¹": -9.2}], "by_method_cm⁻¹": {"r²SCAN": 411, "HSE06": 409, "PBEsol": 395, "RPBE": 403}, "methods'_range_as_%_of_their_mean": 3.9}, {"r²SCAN_wavenumber_cm⁻¹": 392, "degeneracy": 1, "lies": "in the gap between the host's phonon bands, from 342 to 538 cm⁻¹", "motion": "It mainly stretches Mn#5–S#1.", "shares_of_its_kinetic_energy": {"S#1": 0.72, "Mn#5": 0.14, "Ga#4": 0.05, "Ga#3": 0.03, "Ga#2": 0.03}, "moves_for_a_longest_of_1": {"S#1": "0.76 -0.48 -0.44", "Ga#2": "-0.12 -0.04 -0.03", "Ga#3": "-0.02 0.14 -0.03", "Ga#4": "-0.02 0.01 0.18", "Mn#5": "-0.28 0.16 0.12"}, "changes_of_bonds_with_those_moves": {"S#1–Ga#2": -0.4, "S#1–Ga#3": -0.46, "S#1–Ga#4": -0.63, "S#1–Mn#5": 1.34}, "direction_of_S#1's_move": "64° from the c axis", "isotopes_in_r²SCAN": [{"change": "³⁴S in place of ³²S at S#1", "wavenumber_cm⁻¹": 384, "shift_cm⁻¹": -8.3}], "by_method_cm⁻¹": {"r²SCAN": 392, "HSE06": 390, "PBEsol": 383, "RPBE": 391}, "methods'_range_as_%_of_their_mean": 2.2}], "light_atoms_in_r²SCAN": [{"atom": "S#1", "neighbours_Å": {"Ga#2": 2.227, "Ga#3": 2.229, "Ga#4": 2.244, "Mn#5": 2.308}, "principal_axes": [{"axis": "0.35 -0.06 0.93", "force_constant_eV/Å²": 17.4, "own_wavenumber_cm⁻¹": 384, "quartiles_cm⁻¹": [410, 410, 410]}, {"axis": "0.47 0.87 -0.12", "force_constant_eV/Å²": 17.1, "own_wavenumber_cm⁻¹": 381, "quartiles_cm⁻¹": [410, 410, 410]}, {"axis": "0.81 -0.48 -0.34", "force_constant_eV/Å²": 14.5, "own_wavenumber_cm⁻¹": 351, "quartiles_cm⁻¹": [300, 390, 390]}]}], "bonds_by_method_Å": {"mean from S#1 to Ga#2, Ga#3 and Ga#4": {"r²SCAN": 2.233, "HSE06": 2.235, "PBEsol": 2.239, "RPBE": 2.238}}, "host_crystal": {"primitive_cell_Å": ["3.1839 0.0000 0.0000", "-1.5920 2.7574 0.0000", "0.0000 0.0000 5.1846"], "supercell_matrices": {"72 sites": [[-2, 1, 1], [2, -1, 1], [3, 3, 1]]}}, "run_times": ["r²SCAN relaxation, force constants and local modes, in VASP, in the small cell (72 atoms): 4,944 s on 16 vCPUs (AMD EPYC).", "HSE06 relaxation and displacements, in VASP, in the small cell (72 atoms): 8,520 s on 32 vCPUs (Intel Xeon).", "PBEsol relaxation and displacements, in VASP, in the small cell (72 atoms): 995 s on 16 vCPUs (AMD EPYC).", "RPBE relaxation and displacements, in VASP, in the small cell (72 atoms): 1,306 s on 16 vCPUs (Intel Xeon).", "r²SCAN single point at another spin, in VASP, in the small cell, 2 runs (72 atoms): 228 to 261 s each on 16 vCPUs (Intel Xeon)."]}